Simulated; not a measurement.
{"formula": "Ra3Pb(SO4)4", "space_group": "Pm", "property": "Bader charges", "method": {"name": "r²SCAN, with Bader's analysis of the density", "program": "our DFT code", "known_error": "In our tests on over 100 crystals, our DFT code's and VASP's mean charges of an element differed by 0.01 e in the median, and by about 0.3 e at most, in perchlorates, where our DFT code's match a calculation with all the electrons."}, "notes": ["A Bader charge is not an oxidation state: in a salt it's usually smaller, and in an alloy it also counts how the atoms share the space.", "Our own script averages the atoms' charges, and gives any maximum of the density on a bond between two like atoms of a non-metal or metalloid to those atoms.", "The values leave out spin–orbit coupling.", "The remaining notes are on the crystal's structure and ground state.", "Nearly all the compounds of Ra from which the hull is built are copies of like elements' compounds, so a missing competing phase is likelier than usual.", "The gap in r²SCAN is typically 20 to 30% too narrow, by our tests.", "With spin–orbit coupling a gap in r²SCAN is usually too narrow, so it needn't be nearer the real one than the gap without."], "structure": {"cell": {"a": 7.233, "b": 5.52, "c": 8.965, "beta": 90.36}, "sites": [["Ra", "1a", 0, 0, 0], ["Ra", "1a", 0.1749, 0, 0.4965], ["Ra", "1b", 0.4996, 0.5, 0.8615], ["Pb", "1b", 0.6806, 0.5, 0.3634], ["S", "1a", 0.5234, 0, 0.1205], ["S", "1a", 0.6531, 0, 0.5973], ["S", "1b", 0.028, 0.5, 0.742], ["S", "1b", 0.144, 0.5, 0.2431], ["O", "1a", 0.4096, 0, 0.2539], ["O", "1a", 0.4088, 0, 0.9823], ["O", "1a", 0.7471, 0, 0.7431], ["O", "1a", 0.7828, 0, 0.4706], ["O", "1b", 0.2188, 0.5, 0.0907], ["O", "1b", 0.292, 0.5, 0.3579], ["O", "1b", 0.8883, 0.5, 0.8619], ["O", "1b", 0.9443, 0.5, 0.5922], ["O", "2c", 0.023, 0.2839, 0.2639], ["O", "2c", 0.1484, 0.2827, 0.7607], ["O", "2c", 0.5332, 0.2202, 0.5843], ["O", "2c", 0.6448, 0.2197, 0.1177]], "relaxed_in": "r²SCAN", "starting_structure": "a guess, made by putting other elements into another crystal's structure, with its cell estimated from like compounds, by learned potentials and a fit to DFT's volumes"}, "values": {"mean_charges_e": {"Ra": 1.76, "Pb": 1.62, "S": 4.06, "O": -1.45}, "mean_basin_volumes_Å3": {"Ra": 26.6, "Pb": 21.6, "S": 3.5, "O": 15.2}}, "ground_state": {"method": "r²SCAN", "program": "our DFT code", "energy_above_hull_meV_per_atom": 7, "magnetic_order": "none"}, "run_times": {"this_property": ["Our DFT code, r²SCAN single point with Bader charges (24 atoms, 120 k-points): 92 s on 16 vCPUs (Intel Xeon)."]}}